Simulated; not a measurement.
{"series": "The wires of RhAl (CsCl type) along [110]", "what_changes": "the diameter, and with it the cross-section's shape and any surplus element", "about": "These values are gathered from the members' own records, and the series may have further members that aren't given here. A pair of members is compared in the methods that have both. The methods disagree on it if two put it in opposite orders, each by more than any stated margin, and it's otherwise too close to tell if one is within that margin. Signs are counted likewise. A percentage is null where the mean size is within the margin. Agreement between methods doesn't show that they're right.", "quantities": [{"quantity": "the ballistic conductance per area along [110], in 1/(fΩ m²)", "methods_and_checks": [{"for": ["0.49 nm, of Al3Rh3", "0.57 nm, of Al4Rh4", "0.80 nm, of Al8Rh8", "0.98 nm, of Al12Rh12", "1.20 nm, of Al18Rh18"], "about": "Plane-wave DFT in VASP, for perfect, free-standing cuts through the crystal, relaxed in r²SCAN in their shortest repeat, and scaled to each other method's lattice. PBEsol+SOC has spin–orbit coupling. Sizes are nominal. The ballistic conductance counts the open channels at 300 K, and isn't a resistivity. It hasn't been checked against measurements."}, {"for": ["1.52 nm, of Al29Rh29", "1.83 nm, of Al42Rh42"], "about": "Plane-wave DFT in VASP, for perfect, free-standing cuts through the crystal, relaxed in r²SCAN in their shortest repeat, and scaled to each other method's lattice. Sizes are nominal. The ballistic conductance counts the open channels at 300 K, and isn't a resistivity. It hasn't been checked against measurements."}], "members": [{"member": "0.49 nm, of Al3Rh3", "note": "In r²SCAN, PBEsol, RPBE and PBEsol+SOC it has a gap, so only thermal carriers conduct, and their number is very unsure, as these functionals usually underestimate gaps. The work function is then counted from within that gap.", "r²SCAN": 0.0491, "PBEsol": 0.0588, "RPBE": 0.0491, "PBEsol+SOC": 0.0782}, {"member": "0.57 nm, of Al4Rh4", "r²SCAN": 1.15, "PBEsol": 1.1, "RPBE": 1.02, "PBEsol+SOC": 0.916}, {"member": "0.80 nm, of Al8Rh8", "note": "In r²SCAN and PBEsol the conductance changes by over half within 0.1 eV of the chemical potential, so a small error in the levels would move it much.", "r²SCAN": 0.532, "PBEsol": 0.526, "RPBE": 0.526, "PBEsol+SOC": 0.528}, {"member": "0.98 nm, of Al12Rh12", "r²SCAN": 0.59, "PBEsol": 0.604, "RPBE": 0.577, "PBEsol+SOC": 0.521}, {"member": "1.20 nm, of Al18Rh18", "note": "It has moments in r²SCAN, unlike the bulk in these runs. r²SCAN tends to overestimate a metal's moments, so they may be too large or spurious. In r²SCAN two starts ended in different states of the spins, and this is the lowest that we found. PBEsol's state has some spin, which PBEsol+SOC leaves out, so their difference needn't have the size, or even the sign, of spin–orbit coupling's own effect.", "r²SCAN": 0.664, "PBEsol": 0.727, "RPBE": 0.673, "PBEsol+SOC": 0.589}, {"member": "1.52 nm, of Al29Rh29", "note": "It has moments in r²SCAN, unlike the bulk in these runs. r²SCAN tends to overestimate a metal's moments, so they may be too large or spurious. Its moments gain only 22 meV, on few k-points, and weren't checked on denser ones, which removed some such gains in other wires.", "r²SCAN": 0.341, "PBEsol": 0.334, "RPBE": 0.315}, {"member": "1.83 nm, of Al42Rh42", "r²SCAN": 0.333, "PBEsol": 0.335, "RPBE": 0.327}], "agreement": {"margin": 0.01, "all methods": {"on_each_member's_sign": {"agree": 7, "disagree": 0}, "on_each_pair's_order": {"agree": 19, "disagree": 0, "too_close_to_tell": 2}}, "PBEsol against r²SCAN": {"on_each_member's_sign": {"agree": 7, "disagree": 0}, "on_each_pair's_order": {"agree": 20, "disagree": 0, "too_close_to_tell": 1}, "mean_difference": 0.00367, "mean_absolute_difference_as_percent_of_the_mean_size": 4.1, "mean_absolute_difference_in_changes_between_members_as_percent_of_their_mean_size": 9.4}, "RPBE against r²SCAN": {"on_each_member's_sign": {"agree": 7, "disagree": 0}, "on_each_pair's_order": {"agree": 20, "disagree": 0, "too_close_to_tell": 1}, "mean_difference": -0.0246, "mean_absolute_difference_as_percent_of_the_mean_size": 5.2, "mean_absolute_difference_in_changes_between_members_as_percent_of_their_mean_size": 11.3}, "PBEsol+SOC against r²SCAN": {"on_each_member's_sign": {"agree": 5, "disagree": 0}, "on_each_pair's_order": {"agree": 9, "disagree": 0, "too_close_to_tell": 1}, "mean_difference": -0.0706, "mean_absolute_difference_as_percent_of_the_mean_size": 13.8, "mean_absolute_difference_in_changes_between_members_as_percent_of_their_mean_size": 25.6}}}, {"quantity": "the excess energy over the bulk and any surplus element, for the nominal surface, in J/m²", "methods_and_checks": [{"for": ["0.49 nm, of Al3Rh3", "0.57 nm, of Al4Rh4", "0.80 nm, of Al8Rh8", "0.98 nm, of Al12Rh12", "1.20 nm, of Al18Rh18"], "about": "Plane-wave DFT in VASP, for perfect, free-standing cuts through the crystal, relaxed in r²SCAN in their shortest repeat, and scaled to each other method's lattice. PBEsol+SOC has spin–orbit coupling. Sizes are nominal. The ballistic conductance counts the open channels at 300 K, and isn't a resistivity. It hasn't been checked against measurements."}, {"for": ["1.52 nm, of Al29Rh29", "1.83 nm, of Al42Rh42"], "about": "Plane-wave DFT in VASP, for perfect, free-standing cuts through the crystal, relaxed in r²SCAN in their shortest repeat, and scaled to each other method's lattice. Sizes are nominal. The ballistic conductance counts the open channels at 300 K, and isn't a resistivity. It hasn't been checked against measurements."}], "members": [{"member": "0.49 nm, of Al3Rh3", "note": "In r²SCAN, PBEsol, RPBE and PBEsol+SOC it has a gap, so only thermal carriers conduct, and their number is very unsure, as these functionals usually underestimate gaps. The work function is then counted from within that gap.", "r²SCAN": 2.61, "PBEsol": 2.72, "RPBE": 2.12}, {"member": "0.57 nm, of Al4Rh4", "r²SCAN": 2.72, "PBEsol": 2.82, "RPBE": 2.23}, {"member": "0.80 nm, of Al8Rh8", "note": "In r²SCAN and PBEsol the conductance changes by over half within 0.1 eV of the chemical potential, so a small error in the levels would move it much.", "r²SCAN": 2.61, "PBEsol": 2.69, "RPBE": 2.14}, {"member": "0.98 nm, of Al12Rh12", "r²SCAN": 2.5, "PBEsol": 2.58, "RPBE": 2.05}, {"member": "1.20 nm, of Al18Rh18", "note": "It has moments in r²SCAN, unlike the bulk in these runs. r²SCAN tends to overestimate a metal's moments, so they may be too large or spurious. In r²SCAN two starts ended in different states of the spins, and this is the lowest that we found. PBEsol's state has some spin, which PBEsol+SOC leaves out, so their difference needn't have the size, or even the sign, of spin–orbit coupling's own effect.", "r²SCAN": 2.56, "PBEsol": 2.64, "RPBE": 2.1}, {"member": "1.52 nm, of Al29Rh29", "note": "It has moments in r²SCAN, unlike the bulk in these runs. r²SCAN tends to overestimate a metal's moments, so they may be too large or spurious. Its moments gain only 22 meV, on few k-points, and weren't checked on denser ones, which removed some such gains in other wires.", "r²SCAN": 2.52, "PBEsol": 2.6, "RPBE": 2.07}, {"member": "1.83 nm, of Al42Rh42", "r²SCAN": 2.51, "PBEsol": 2.59, "RPBE": 2.07}], "agreement": {"margin": 0.03, "all methods": {"on_each_member's_sign": {"agree": 7, "disagree": 0}, "on_each_pair's_order": {"agree": 14, "disagree": 0, "too_close_to_tell": 7}}, "PBEsol against r²SCAN": {"on_each_member's_sign": {"agree": 7, "disagree": 0}, "on_each_pair's_order": {"agree": 17, "disagree": 0, "too_close_to_tell": 4}, "mean_difference": 0.0871, "mean_absolute_difference_as_percent_of_the_mean_size": 3.4, "mean_absolute_difference_in_changes_between_members_as_percent_of_their_mean_size": 13.7}, "RPBE against r²SCAN": {"on_each_member's_sign": {"agree": 7, "disagree": 0}, "on_each_pair's_order": {"agree": 14, "disagree": 0, "too_close_to_tell": 7}, "mean_difference": -0.464, "mean_absolute_difference_as_percent_of_the_mean_size": 18.0, "mean_absolute_difference_in_changes_between_members_as_percent_of_their_mean_size": 26.3}}}]}